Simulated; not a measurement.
{"material": "amorphous Si₇₉Mg₂₁ oxynitride with 20% N", "family": "silicate, aluminate and oxynitride glasses", "design": {"Al": 0, "Mg": 21, "Sr": 0, "La": 0, "Y": 0, "Sc": 0, "Ta": 0, "Ti": 0, "nitrogen": 20}, "nominal_atomic_percent": {"Si": 30.07, "Mg": 7.99, "O": 49.55, "N": 12.39}, "method": "One small cell of this glass, which a learned potential quenched from the melt. r²SCAN in the DFT code relaxed the atoms without spin, in a cell whose volume the potential had set, and HSE06 was run on the result. A gap lies between a cell's highest filled and lowest empty levels at Γ, so tail and defect states count. The formation energy is from the elements' crystals and O₂ and N₂ molecules, with no correction. The quench is many orders of magnitude faster than any real melt's, and the glass has no hydrogen or pores, so a deposited film may be denser or lighter. This composition may crystallise, unmix or lose nitrogen when it is really melted.", "check_against_measurements": "None of these values has been checked against measurements.", "atoms_in_the_cell": {"Mg": 7, "N": 10, "O": 40, "Si": 24}, "shows_crystalline_order": false, "formation_energy_ev_per_atom": -2.497, "r2scan_gap_ev": 3.431, "hse06_gap_ev": 4.341, "relaxation": {"converged": true, "steps": 6, "energy_change_ev": -0.117, "largest_force_left_ev_per_angstrom": 0.034}, "structure_from_the_learned_potential": {"cubic_cell_side_angstrom": 10.176, "positions_angstrom": {"Mg": [[7.699, 8.811, 4.56], [1.782, 10.074, 8.595], [8.884, 3.608, 3.772], [4.828, 6.061, 10.017], [9.419, 5.421, 7.4], [6.938, 7.809, 7.798], [5.662, 3.081, 1.285]], "N": [[0.314, 9.674, 6.861], [9.355, 7.71, 5.062], [3.621, 9.638, 9.894], [2.945, 1.455, 7.718], [4.744, 6.372, 4.061], [9.745, 2.047, 2.781], [8.384, 1.452, 0.19], [5.067, 1.035, 1.833], [0.858, 8.369, 9.434], [1.337, 4.787, 1.241]], "O": [[5.343, 7.563, 8.819], [6.282, 9.922, 10.032], [4.701, 3.586, 7.558], [6.338, 4.818, 0.073], [2.985, 6.92, 8.927], [4.655, 3.77, 4.848], [2.393, 4.622, 3.767], [7.993, 6.309, 8.528], [3.467, 0.191, 5.261], [0.326, 7.417, 1.727], [6.712, 2.687, 6.062], [8.082, 9.579, 8.315], [0.737, 10.171, 1.265], [7.948, 0.284, 5.91], [1.486, 0.289, 3.673], [5.969, 0.758, 4.398], [0.765, 6.968, 7.106], [3.46, 8.984, 7.411], [4.076, 4.146, 2.204], [6.128, 5.318, 6.245], [8.445, 3.893, 8.887], [6.445, 7.876, 5.854], [0.814, 5.417, 8.896], [7.398, 6.254, 4.072], [5.96, 8.709, 3.099], [5.462, 0.522, 6.946], [4.549, 6.99, 1.453], [7.643, 0.316, 2.561], [0.493, 2.846, 9.602], [8.709, 8.927, 0.576], [2.917, 3.784, 9.384], [9.141, 1.69, 7.787], [4.809, 2.029, 9.69], [3.42, 8.695, 3.179], [7.384, 3.006, 2.367], [2.102, 2.304, 2.076], [8.894, 5.512, 0.737], [9.689, 5.444, 3.202], [9.117, 4.884, 5.535], [1.839, 8.263, 5.117]], "Si": [[2.543, 9.446, 4.299], [9.048, 0.184, 7.181], [2.365, 3.881, 2.287], [3.813, 0.322, 6.827], [10.174, 5.832, 1.678], [7.816, 5.202, 9.719], [0.165, 8.717, 0.722], [7.866, 10.02, 9.925], [6.125, 6.485, 5.098], [3.936, 8.352, 8.878], [4.635, 7.679, 2.853], [1.402, 4.175, 9.81], [6.013, 0.204, 2.871], [1.36, 7.011, 8.656], [8.32, 1.717, 1.963], [8.987, 6.178, 4.546], [4.84, 0.472, 0.263], [9.14, 2.454, 9.204], [3.787, 2.638, 8.536], [5.533, 3.821, 6.215], [6.502, 1.09, 5.854], [4.036, 4.835, 3.793], [0.486, 8.231, 6.012], [0.943, 1.158, 2.437]]}}, "structure_relaxed_by_dft": {"cubic_cell_side_angstrom": 10.176, "positions_angstrom": {"Mg": [[7.699, 8.833, 4.546], [1.796, 10.081, 8.642], [8.891, 3.604, 3.74], [4.882, 6.113, 10.031], [9.451, 5.416, 7.388], [6.966, 7.828, 7.802], [5.633, 3.061, 1.337]], "N": [[0.303, 9.673, 6.839], [9.341, 7.7, 5.063], [3.624, 9.63, 9.877], [2.933, 1.447, 7.742], [4.747, 6.377, 4.078], [9.754, 2.049, 2.731], [8.357, 1.459, 0.195], [5.044, 1.023, 1.851], [0.832, 8.356, 9.411], [1.355, 4.795, 1.253]], "O": [[5.365, 7.588, 8.802], [6.271, 9.892, 10.077], [4.709, 3.57, 7.585], [6.363, 4.853, 0.074], [3.001, 6.935, 8.9], [4.596, 3.785, 4.886], [2.368, 4.641, 3.781], [8.024, 6.316, 8.513], [3.426, 0.222, 5.254], [0.329, 7.437, 1.728], [6.68, 2.693, 6.016], [8.076, 9.601, 8.328], [0.754, 0.025, 1.194], [7.94, 0.315, 5.935], [1.453, 0.264, 3.64], [5.977, 0.691, 4.401], [0.782, 6.964, 7.087], [3.443, 8.979, 7.384], [4.072, 4.147, 2.246], [6.134, 5.312, 6.262], [8.437, 3.896, 8.86], [6.475, 7.861, 5.851], [0.835, 5.412, 8.891], [7.405, 6.179, 4.087], [5.978, 8.675, 3.074], [5.422, 0.553, 6.936], [4.502, 6.979, 1.463], [7.646, 0.311, 2.568], [0.471, 2.866, 9.643], [8.708, 8.933, 0.589], [2.91, 3.755, 9.412], [9.208, 1.691, 7.808], [4.806, 2.027, 9.728], [3.434, 8.714, 3.173], [7.376, 2.998, 2.375], [2.132, 2.306, 2.09], [8.931, 5.497, 0.707], [9.693, 5.442, 3.185], [9.164, 4.863, 5.522], [1.828, 8.258, 5.091]], "Si": [[2.54, 9.453, 4.287], [9.054, 0.194, 7.193], [2.369, 3.886, 2.31], [3.777, 0.324, 6.821], [0.007, 5.852, 1.676], [7.831, 5.212, 9.696], [0.167, 8.724, 0.7], [7.846, 10.022, 9.94], [6.141, 6.471, 5.105], [3.951, 8.364, 8.846], [4.63, 7.673, 2.853], [1.403, 4.178, 9.824], [6.011, 0.176, 2.857], [1.376, 7.014, 8.638], [8.309, 1.719, 1.964], [8.999, 6.161, 4.546], [4.819, 0.456, 0.28], [9.125, 2.463, 9.222], [3.789, 2.61, 8.557], [5.513, 3.823, 6.228], [6.478, 1.088, 5.848], [4.012, 4.853, 3.819], [0.483, 8.233, 5.997], [0.954, 1.157, 2.401]]}}, "run_times": ["a learned potential's quench at 7 K/ps in LAMMPS, 4 melts to a run, 4 runs (402 atoms): 4,638 to 5,157 s each on 4 vCPUs (AMD EPYC).", "a learned potential's quench of 6 small cells in LAMMPS (79 atoms): 313 s on 4 vCPUs (AMD EPYC).", "r²SCAN relaxation, 6 runs (79 to 82 atoms): 26 to 75 s each on 16 vCPUs (AMD EPYC, Intel Xeon).", "r²SCAN single point, 6 runs (79 to 82 atoms): 7 to 19 s each on 16 vCPUs (AMD EPYC, Intel Xeon).", "HSE06 single point, 6 runs (79 to 82 atoms): 20 to 53 s each on 16 vCPUs (AMD EPYC, Intel Xeon)."]}